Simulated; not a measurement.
{"material": "amorphous Si₈₃Al₁₂Ta₅ oxide", "family": "silicate, aluminate and oxynitride glasses", "design": {"Al": 12, "Mg": 0, "Sr": 0, "La": 0, "Y": 0, "Sc": 0, "Ta": 5, "Ti": 0, "nitrogen": 0}, "nominal_atomic_percent": {"Si": 27.99, "Al": 4.05, "Ta": 1.69, "O": 66.27}, "method": "One small cell of this glass, which a learned potential quenched from the melt. r²SCAN in the DFT code relaxed the atoms without spin, in a cell whose volume the potential had set, and HSE06 was run on the result. A gap lies between a cell's highest filled and lowest empty levels at Γ, so tail and defect states count. The formation energy is from the elements' crystals and O₂ and N₂ molecules, with no correction. The quench is many orders of magnitude faster than any real melt's, and the glass has no hydrogen or pores, so a deposited film may be denser or lighter. This composition may crystallise or unmix when it is really melted.", "check_against_measurements": "None of these values has been checked against measurements.", "atoms_in_the_cell": {"Al": 3, "O": 53, "Si": 23, "Ta": 1}, "shows_crystalline_order": false, "formation_energy_ev_per_atom": -2.899, "r2scan_gap_ev": 3.806, "hse06_gap_ev": 5.013, "relaxation": {"converged": true, "steps": 7, "energy_change_ev": -0.123, "largest_force_left_ev_per_angstrom": 0.049}, "structure_from_the_learned_potential": {"cubic_cell_side_angstrom": 10.711, "positions_angstrom": {"Al": [[3.689, 10.265, 4.269], [10.611, 2.136, 8.174], [9.431, 4.973, 2.146]], "O": [[10.217, 6.44, 8.068], [9.235, 8.221, 0.272], [3.832, 2.775, 2.21], [9.727, 5.193, 5.816], [5.39, 5.619, 0.134], [3.433, 3.461, 8.434], [5.99, 4.318, 8.149], [6.642, 7.769, 10.455], [5.463, 5.544, 5.955], [7.315, 1.129, 5.681], [7.901, 6.015, 1.269], [5.604, 2.685, 4.266], [7.711, 6.146, 7.276], [5.456, 6.845, 3.267], [1.633, 7.866, 7.262], [2.439, 7.307, 3.128], [2.429, 1.172, 0.502], [9.413, 2.482, 4.924], [0.792, 8.424, 1.597], [4.015, 4.802, 3.91], [5.547, 10.088, 9.269], [5.201, 2.201, 6.873], [2.944, 10.01, 9.512], [4.958, 0.678, 1.143], [4.013, 9.044, 7.252], [4.316, 7.716, 9.363], [3.501, 7.047, 5.507], [7.495, 3.905, 5.961], [8.6, 4.61, 3.589], [9.327, 7.901, 6.18], [7.813, 1.392, 0.189], [1.197, 1.218, 8.857], [2.516, 9.395, 5.182], [7.313, 3.878, 10.582], [4.208, 7.707, 1.179], [0.872, 3.401, 7.444], [7.542, 8.431, 4.474], [1.958, 5.582, 8.527], [9.318, 10.358, 4.94], [2.998, 0.36, 2.934], [6.026, 4.193, 2.2], [9.457, 2.761, 9.331], [9.467, 3.544, 1.16], [7.209, 8.529, 2.033], [4.797, 9.019, 3.415], [4.91, 0.336, 5.126], [0.107, 6.0, 2.379], [5.374, 2.173, 9.493], [2.881, 4.622, 6.216], [9.641, 1.139, 7.118], [10.373, 8.129, 3.86], [0.884, 7.615, 9.835], [0.452, 10.113, 10.485]], "Si": [[3.952, 5.496, 5.398], [2.21, 4.219, 7.656], [3.483, 1.258, 1.723], [4.853, 3.607, 3.173], [6.671, 4.986, 6.842], [2.874, 8.329, 6.312], [9.247, 6.409, 6.797], [1.019, 6.881, 8.41], [8.851, 4.019, 5.046], [1.739, 0.298, 10.004], [0.762, 7.41, 2.832], [8.63, 2.887, 10.668], [6.616, 4.882, 0.89], [4.96, 3.075, 8.184], [8.945, 1.086, 5.691], [4.011, 7.588, 2.778], [5.113, 7.189, 10.637], [6.364, 8.227, 3.395], [0.141, 8.591, 0.156], [5.785, 1.597, 5.48], [4.171, 9.249, 8.828], [7.838, 7.659, 0.808], [9.172, 8.741, 4.811]], "Ta": [[6.087, 0.788, 10.402]]}}, "structure_relaxed_by_dft": {"cubic_cell_side_angstrom": 10.711, "positions_angstrom": {"Al": [[3.704, 10.269, 4.283], [10.634, 2.133, 8.175], [9.464, 4.932, 2.171]], "O": [[10.225, 6.414, 8.076], [9.264, 8.183, 0.303], [3.795, 2.788, 2.223], [9.715, 5.17, 5.825], [5.385, 5.637, 0.148], [3.396, 3.445, 8.467], [5.953, 4.352, 8.142], [6.656, 7.789, 10.463], [5.476, 5.546, 5.937], [7.313, 1.13, 5.71], [7.893, 6.0, 1.266], [5.588, 2.666, 4.25], [7.717, 6.148, 7.277], [5.471, 6.835, 3.231], [1.611, 7.873, 7.235], [2.456, 7.314, 3.105], [2.396, 1.175, 0.525], [9.398, 2.476, 4.913], [0.838, 8.441, 1.578], [4.006, 4.79, 3.918], [5.54, 10.086, 9.255], [5.167, 2.251, 6.835], [2.933, 9.99, 9.542], [4.946, 0.727, 1.141], [3.982, 9.054, 7.249], [4.332, 7.71, 9.349], [3.488, 7.019, 5.529], [7.493, 3.901, 5.975], [8.593, 4.621, 3.6], [9.367, 7.88, 6.174], [7.773, 1.388, 0.142], [1.242, 1.232, 8.85], [2.519, 9.376, 5.157], [7.316, 3.877, 10.567], [4.226, 7.758, 1.17], [0.844, 3.445, 7.462], [7.548, 8.404, 4.498], [1.991, 5.612, 8.506], [9.308, 10.349, 4.957], [3.019, 0.353, 2.939], [6.018, 4.17, 2.186], [9.479, 2.742, 9.35], [9.454, 3.505, 1.191], [7.242, 8.511, 2.06], [4.814, 9.004, 3.434], [4.919, 0.322, 5.161], [0.103, 6.014, 2.373], [5.36, 2.194, 9.456], [2.917, 4.578, 6.24], [9.653, 1.142, 7.118], [10.378, 8.139, 3.842], [0.903, 7.642, 9.811], [0.422, 10.139, 10.473]], "Si": [[3.957, 5.471, 5.412], [2.197, 4.225, 7.666], [3.45, 1.275, 1.736], [4.844, 3.602, 3.172], [6.677, 4.993, 6.841], [2.861, 8.321, 6.3], [9.258, 6.389, 6.798], [1.022, 6.888, 8.392], [8.842, 4.005, 5.048], [1.732, 0.305, 10.009], [0.757, 7.424, 2.811], [8.633, 2.877, 10.664], [6.612, 4.874, 0.88], [4.922, 3.11, 8.155], [8.945, 1.089, 5.703], [4.024, 7.596, 2.767], [5.128, 7.213, 10.637], [6.385, 8.207, 3.413], [0.155, 8.604, 0.147], [5.789, 1.601, 5.477], [4.16, 9.245, 8.826], [7.85, 7.645, 0.824], [9.192, 8.741, 4.825]], "Ta": [[6.043, 0.811, 10.382]]}}, "run_times": ["a learned potential's quench at 7 K/ps in LAMMPS, 4 melts to a run, 4 runs (398 to 403 atoms): 5,399 to 5,579 s each on 4 vCPUs (AMD EPYC).", "a learned potential's quench of 6 small cells in LAMMPS (80 atoms): 323 s on 4 vCPUs (AMD EPYC).", "r²SCAN relaxation, 6 runs (80 atoms): 31 to 54 s each on 16 vCPUs (AMD EPYC).", "r²SCAN single point, 6 runs (80 atoms): 6 to 23 s each on 16 vCPUs (AMD EPYC, Intel Xeon).", "HSE06 single point, 6 runs (80 atoms): 21 to 24 s each on 16 vCPUs (AMD EPYC, Intel Xeon)."]}